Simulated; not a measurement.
{"series": "The (001) films of TaAs (TaAs type) whose faces are the two unlike sides of one cut, with the upper ending in Ta, with F on the upper face", "what_changes": "the thickness", "about": "These values are gathered from the members' own records, and the series may have further members that aren't given here. A pair of members is compared in the methods that have both. The methods disagree on it if two put it in opposite orders, each by more than any stated margin, and it's otherwise too close to tell if one is within that margin. Signs are counted likewise. A percentage is null where the mean size is within the margin. Agreement between methods doesn't show that they're right.", "quantities": [{"quantity": "the ballistic conductance per area along [010], in 1/(fΩ m²)", "methods_and_checks": ["Plane-wave DFT in VASP, for perfect, free-standing cuts through the crystal, relaxed in r²SCAN, and scaled to each other method's lattice. The cover has one atom in each repeat of the bare film, or 8.4 per nm². It's perfectly ordered, so it changes the bands but scatters nothing. Its atoms lie 3.4 Å apart, in rows that are 3.4 Å apart and run at 0° to [010] and 90° to [100]. PBEsol+SOC has spin–orbit coupling. Sizes are nominal. The ballistic conductance counts the open channels at 300 K, and isn't a resistivity. It hasn't been checked against measurements."], "members": [{"member": "0.59 nm, of Ta2As2F", "note": "Of the bare film. It has moments in r²SCAN, unlike the bulk in these runs. r²SCAN tends to overestimate a metal's moments, so they may be too large or spurious.", "r²SCAN": 0.363, "PBEsol": 0.489, "RPBE": 0.42, "PBEsol+SOC": 0.52}, {"member": "1.17 nm, of Ta4As4F", "note": "Of the bare film. A start with moments didn't settle or gave no result, so a lower magnetic state may be missed. Of the bare film. It has moments in r²SCAN, unlike the bulk in these runs. r²SCAN tends to overestimate a metal's moments, so they may be too large or spurious.", "r²SCAN": 0.183, "PBEsol": 0.237, "RPBE": 0.203, "PBEsol+SOC": 0.278}], "agreement": {"margin": 0.001, "all methods": {"on_each_member's_sign": {"agree": 2, "disagree": 0}, "on_each_pair's_order": {"agree": 1, "disagree": 0}}, "PBEsol against r²SCAN": {"on_each_member's_sign": {"agree": 2, "disagree": 0}, "on_each_pair's_order": {"agree": 1, "disagree": 0}, "mean_difference": 0.09, "mean_absolute_difference_as_percent_of_the_mean_size": 33.0, "mean_absolute_difference_in_changes_between_members_as_percent_of_their_mean_size": 40.0}, "RPBE against r²SCAN": {"on_each_member's_sign": {"agree": 2, "disagree": 0}, "on_each_pair's_order": {"agree": 1, "disagree": 0}, "mean_difference": 0.0385, "mean_absolute_difference_as_percent_of_the_mean_size": 14.1, "mean_absolute_difference_in_changes_between_members_as_percent_of_their_mean_size": 20.6}, "PBEsol+SOC against r²SCAN": {"on_each_member's_sign": {"agree": 2, "disagree": 0}, "on_each_pair's_order": {"agree": 1, "disagree": 0}, "mean_difference": 0.126, "mean_absolute_difference_as_percent_of_the_mean_size": 46.2, "mean_absolute_difference_in_changes_between_members_as_percent_of_their_mean_size": 34.4}}}, {"quantity": "the ballistic conductance per area along [100], in 1/(fΩ m²)", "methods_and_checks": ["Plane-wave DFT in VASP, for perfect, free-standing cuts through the crystal, relaxed in r²SCAN, and scaled to each other method's lattice. The cover has one atom in each repeat of the bare film, or 8.4 per nm². It's perfectly ordered, so it changes the bands but scatters nothing. Its atoms lie 3.4 Å apart, in rows that are 3.4 Å apart and run at 0° to [010] and 90° to [100]. PBEsol+SOC has spin–orbit coupling. Sizes are nominal. The ballistic conductance counts the open channels at 300 K, and isn't a resistivity. It hasn't been checked against measurements."], "members": [{"member": "0.59 nm, of Ta2As2F", "note": "Of the bare film. It has moments in r²SCAN, unlike the bulk in these runs. r²SCAN tends to overestimate a metal's moments, so they may be too large or spurious.", "r²SCAN": 0.599, "PBEsol": 0.593, "RPBE": 0.58, "PBEsol+SOC": 0.582}, {"member": "1.17 nm, of Ta4As4F", "note": "Of the bare film. A start with moments didn't settle or gave no result, so a lower magnetic state may be missed. Of the bare film. It has moments in r²SCAN, unlike the bulk in these runs. r²SCAN tends to overestimate a metal's moments, so they may be too large or spurious.", "r²SCAN": 0.391, "PBEsol": 0.412, "RPBE": 0.384, "PBEsol+SOC": 0.401}], "agreement": {"margin": 0.001, "all methods": {"on_each_member's_sign": {"agree": 2, "disagree": 0}, "on_each_pair's_order": {"agree": 1, "disagree": 0}}, "PBEsol against r²SCAN": {"on_each_member's_sign": {"agree": 2, "disagree": 0}, "on_each_pair's_order": {"agree": 1, "disagree": 0}, "mean_difference": 0.0075, "mean_absolute_difference_as_percent_of_the_mean_size": 2.7, "mean_absolute_difference_in_changes_between_members_as_percent_of_their_mean_size": 13.0}, "RPBE against r²SCAN": {"on_each_member's_sign": {"agree": 2, "disagree": 0}, "on_each_pair's_order": {"agree": 1, "disagree": 0}, "mean_difference": -0.013, "mean_absolute_difference_as_percent_of_the_mean_size": 2.6, "mean_absolute_difference_in_changes_between_members_as_percent_of_their_mean_size": 5.8}, "PBEsol+SOC against r²SCAN": {"on_each_member's_sign": {"agree": 2, "disagree": 0}, "on_each_pair's_order": {"agree": 1, "disagree": 0}, "mean_difference": -0.0035, "mean_absolute_difference_as_percent_of_the_mean_size": 2.7, "mean_absolute_difference_in_changes_between_members_as_percent_of_their_mean_size": 13.0}}}, {"quantity": "the adsorption energy over half a molecule, in eV", "methods_and_checks": ["Plane-wave DFT in VASP, for perfect, free-standing cuts through the crystal, relaxed in r²SCAN, and scaled to each other method's lattice. The cover has one atom in each repeat of the bare film, or 8.4 per nm². It's perfectly ordered, so it changes the bands but scatters nothing. Its atoms lie 3.4 Å apart, in rows that are 3.4 Å apart and run at 0° to [010] and 90° to [100]. PBEsol+SOC has spin–orbit coupling. Sizes are nominal. The ballistic conductance counts the open channels at 300 K, and isn't a resistivity. It hasn't been checked against measurements."], "members": [{"member": "0.59 nm, of Ta2As2F", "note": "Of the bare film. It has moments in r²SCAN, unlike the bulk in these runs. r²SCAN tends to overestimate a metal's moments, so they may be too large or spurious.", "r²SCAN": -5.16, "PBEsol": -4.98, "RPBE": -4.77}, {"member": "1.17 nm, of Ta4As4F", "note": "Of the bare film. A start with moments didn't settle or gave no result, so a lower magnetic state may be missed. Of the bare film. It has moments in r²SCAN, unlike the bulk in these runs. r²SCAN tends to overestimate a metal's moments, so they may be too large or spurious.", "r²SCAN": -5.05, "PBEsol": -4.89, "RPBE": -4.69}], "agreement": {"margin": 0.03, "all methods": {"on_each_member's_sign": {"agree": 2, "disagree": 0}, "on_each_pair's_order": {"agree": 1, "disagree": 0}}, "PBEsol against r²SCAN": {"on_each_member's_sign": {"agree": 2, "disagree": 0}, "on_each_pair's_order": {"agree": 1, "disagree": 0}, "mean_difference": 0.17, "mean_absolute_difference_as_percent_of_the_mean_size": 3.3, "mean_absolute_difference_in_changes_between_members_as_percent_of_their_mean_size": 18.2}, "RPBE against r²SCAN": {"on_each_member's_sign": {"agree": 2, "disagree": 0}, "on_each_pair's_order": {"agree": 1, "disagree": 0}, "mean_difference": 0.375, "mean_absolute_difference_as_percent_of_the_mean_size": 7.3, "mean_absolute_difference_in_changes_between_members_as_percent_of_their_mean_size": 27.3}}}]}